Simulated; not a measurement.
{"material": "P4/mmm MnIr(112) on P2₁/c Sr₂B₂O₅(001)", "family": "metals on semiconductors and insulators", "design": {"substrate": "Sr2B2O5", "film": "MnIr", "fit": 1}, "method": "One abrupt interface between two stoichiometric slabs in vacuum, at 0 K, with the film strained to the substrate. Indices are on the axes of each space group's standard setting. Each crystal was relaxed beforehand in r²SCAN+rVV10 in VASP. The learned potential PET-MAD ranked its faces and endings, and with D3 chose the arrangement, and but for magnetic metals and some other magnets set the film's thinning and inner displacements and each slab's far face, which DFT holds as they are. r²SCAN+rVV10 in our DFT code (PAW, 480 eV, dipole correction) relaxed up to 6 Å on each side of the interface, and the same atoms of each slab alone, for up to three pairs of endings. The values are those of the pair with the highest work of separation less the cost of its two cuts, which is the potential's less what the bare slabs gain in DFT. Band edges are those of the unstrained bulk crystals in HSE06, plus any spin–orbit shift from r²SCAN in VASP, lined up by the atoms' potentials in each slab's middle, and followed to the interface along any field there.", "check_against_measurements": {"summary": "The barriers were compared with published measurements on 249 pairs, whatever face was measured and with a pair's two barriers related by its measured gap, and were 0.45 eV off for electrons and 0.53 for holes (root mean square), with the largest misses on wide gaps. Their differences between two substrates under one metal beat predicting none, though for electrons only narrowly without the gaps of over 5 eV, but those between two metals on one substrate didn't: they were 0.44 eV off against 0.38, though 70% of those measured at 0.2 eV or more had the right sign. The works were compared with those of 62 pairs, mostly from liquid drops on ceramics or glass and then raised by 28% (the median by which the solid metals' calculated surface energies exceed their liquids' measured surface tensions), and were 0.76 J/m² too high on average, most of all on nitrides, SiC and diamond, and their differences were worse than predicting none (1.04 against 0.54 J/m²). The dipole is unchecked. Where two metals' barriers were calculated to differ by 0.65 eV or more, the measured difference was typically a third of that, so a ranking of metals is the calculation's, and may not hold in real contacts. The 25 electron barriers that were calculated at 0.6 eV or less, with 1.5 eV or more for holes, were 0.5 eV too low on average. About a fifth of the library was added after this comparison: most of its magnets, ordered alloys and semimetals, every crystal of over 24 atoms, and those with Pr, Nd or a noble gas. Eleven electron barriers with those metals, seven of them Cr's, were then 0.77 eV off, or 0.43 without Cr on BN, which was 2.2 eV too low. Three more were stopped unfinished.", "properties": {"electron barrier": {"bar": "missed, with an error in a change of substrate of 0.63 eV, against a bar of 0.40 and 1.31 for predicting no change", "least_change_taken_as_resolved": "0.65 eV"}, "hole barrier": {"bar": "missed, with an error in a change of substrate of 0.80 eV, against a bar of 0.40 and 1.71 for predicting no change", "least_change_taken_as_resolved": "0.8 eV"}}, "failed": {"a barrier's change between two metals on one substrate": "an error of 0.44 eV, against a bar of 0.40 and 0.38 for predicting no change", "work of separation": "an error in a change of 1.04 J/m², against a bar of 0.45 and 0.54 for predicting no change"}}, "known_limit": "Against measurements of liquid metals on crystals with a gap, this method's works of separation did worse than predicting no change. They are those of ideal, clean faces, and can be many times the measured ones, above all on diamond, SiC and nitrides.", "warnings": ["r²SCAN often makes a magnetic metal's moments too large, as it may MnIr's.", "Only those faces of Sr₂B₂O₅ that have small cells were tried, so it may have one of lower energy.", "Nothing tests how far the two crystals would react in time, or whether this interface could be grown. Other faces, endings or oxygen contents can give very different values."], "substrate": {"formula": "Sr2B2O5", "space_group": "P2_1/c", "lattice_lengths_A": [7.723, 5.335, 11.824], "face": "(001)", "cells_in_the_ending": 1, "outer_planes_before_relaxing": "SrO₂, SrO at 0.4 Å, B₂O at 1.0 Å, O₂ at 2.0 Å", "on_the_relaxed_bare_face": "each element's outermost atom lies at a depth of 0.0 Å for O, 0.3 Å for Sr and 0.9 Å for B", "hse06_gap_eV": 6.17, "r2scan_rvv10_gap_without_spin_orbit_coupling_eV": 4.93, "spin_orbit_coupling_included": true, "bare_ionisation_energy_eV": 6.19, "bare_electron_affinity_eV": 0.02}, "film": {"formula": "MnIr", "space_group": "P4/mmm", "lattice_lengths_A": [2.728, 2.728, 3.598], "face": "(112)", "cells_in_the_ending": 1, "outer_planes_before_relaxing": "MnIr, MnIr at 1.3 Å, MnIr at 2.6 Å", "on_the_relaxed_bare_face": "each element's outermost atom lies at a depth of 0.0 Å for Mn and 0.2 Å for Ir", "note": "The lattice lengths are the unstrained crystal's, and the bare levels the strained film's.", "bare_work_function_eV": 4.31}, "fit": "2 cells of MnIr(112) on 1 of Sr₂B₂O₅(001), with [11-1] along [010], in 41.2 Å² and 108 atoms; the film is strained by +1.1% and +0.1% in the plane and −0.7% along its normal", "values": {"electron_barrier_eV": 2.16, "hole_barrier_eV": 4.01, "work_of_separation_J_per_m2": 1.58, "shortest_distance_across_A": 1.99, "interface_dipole_eV": 2.14}, "standard_errors": {}, "definitions": {"electron_barrier_eV": "The substrate's conduction edge less the Fermi level.", "hole_barrier_eV": "The Fermi level less the substrate's valence edge.", "work_of_separation_J_per_m2": "The energy to part the interface into two relaxed slabs, with the film still strained.", "shortest_distance_across_A": "The shortest distance between an atom of the substrate and one of the film.", "interface_dipole_eV": "How far joining raises the film's levels against the substrate's, from where a common vacuum level puts them."}, "search": ["the learned potential PET-MAD, with D3's dispersion, relaxed 32 placings, and has a work of separation of 2.00 J/m² for this one", "Sr₂B₂O₅ ends, before relaxing and in one cell of its face, in SrO₂, SrO at 0.4 Å, B₂O at 1.0 Å, O₂ at 2.0 Å", "MnIr ends, before relaxing and in one cell of its face, in MnIr, MnIr at 1.3 Å, MnIr at 2.6 Å", "MnIr's (112) is (101) on the fcc-like axes that are often used for it", "the potential has no spin, and was given V in place of Mn", "in the search, magnetic MnIr kept its bulk's structure throughout"], "other_endings": [], "bonding": "shortest distance across 1.99 Å (Mn–O, the film's atom first); contacts within 1.17 times their covalent radii and 0.7 Å of both atoms' shortest: Mn–O 4.9 per nm² at 1.99–2.06 Å, Ir–Sr 9.7 per nm² at 3.21–3.61 Å", "magnetism": ["bulk MnIr is antiferromagnetic, with 3.4 µB on Mn, which came lowest from 6 collinear starts in VASP's r²SCAN before it was relaxed, by 252 meV for each magnetic atom; longer and non-collinear orders weren't tried, and the real crystal's may differ", "in our DFT code's spheres, which differ from VASP's, its magnetic atoms nearest the interface have 3.3 to 3.4 µB on Mn, against 4.0 µB on Mn at the bare face; inside the slab they have 3.3 to 3.4 µB on Mn", "MnIr's cells are counted as magnetic ones, and its slab's moments needn't cancel", "with spins started as in the bulk, the joined cell has 7.0 µB, and its parts 7.6"], "moments_of_the_structures_atoms_bohr_magnetons": [0.0, -0.0, 0.0, 0.0, -0.0, -0.0, 0.0, 0.0, 0.0, 0.0, 0.0, -0.0, -0.0, -0.0, -0.0, -0.0, -0.0, 0.0, -0.0, -0.0, 0.0, -0.0, -0.0, -0.0, 0.0, -0.0, 0.0, 0.0, -0.0, -0.0, 0.0, -0.0, -0.0, 0.0, -0.0, -0.0, -0.0, -0.0, -0.0, -0.0, 0.0, -0.0, -0.0, -0.0, -0.0, -0.0, 0.0, -0.0, -0.0, -0.0, -0.0, -0.0, -0.0, -0.0, -0.0, -0.0, -0.0, -0.0, -0.0, 0.0, -0.0, -0.0, -0.0, 0.0, -0.0, 0.0, 0.0, -0.01, -0.01, 0.01, -0.01, 0.02, 3.98, 0.02, -3.59, 0.04, 3.41, -0.01, -3.41, -0.01, 3.36, -0.01, -3.45, -0.04, 3.32, -0.09, -3.52, -0.01, 3.31, -0.03, 3.99, 0.02, -3.59, 0.04, 3.41, -0.01, -3.41, -0.01, 3.34, 0.0, -3.45, -0.03, 3.23, -0.12, -3.56, -0.04, 3.41, -0.18], "structure": {"cell_A": [[5.335, 0.0, 0.0], [0.0, 7.723, 0.0], [0.0, 0.0, 48.0]], "symbols": "O Sr O O Sr B B O O O O B B Sr O O Sr O O Sr O O Sr B B O O O O B B Sr O O Sr O O Sr O O Sr B B O O O O B B Sr O O Sr O O Sr O O Sr B B O O O O B B Sr O O Sr O Mn Ir Mn Ir Mn Ir Mn Ir Mn Ir Mn Ir Mn Ir Mn Ir Mn Ir Mn Ir Mn Ir Mn Ir Mn Ir Mn Ir Mn Ir Mn Ir Mn Ir Mn Ir", "substrate_atoms": 72, "positions_from_the_learned_potential_A": [[4.66, 6.99, 6.93], [3.1, 1.36, 7.19], [4.44, 3.32, 7.38], [1.51, 3.15, 7.21], [2.91, 5.23, 7.44], [0.36, 3.57, 7.77], [0.14, 7.44, 7.9], [1.49, 7.33, 8.02], [4.73, 0.46, 8.9], [0.6, 4.43, 8.92], [3.78, 5.24, 9.76], [5.13, 5.14, 9.88], [4.94, 1.27, 10.05], [2.41, 7.31, 10.47], [3.79, 1.73, 10.61], [0.82, 1.46, 10.62], [2.19, 3.53, 10.81], [0.54, 5.65, 10.9], [3.18, 7.28, 12.83], [4.85, 1.72, 12.92], [3.49, 3.8, 13.07], [1.13, 3.5, 13.15], [5.09, 5.65, 13.25], [2.3, 3.96, 13.69], [2.42, 0.1, 13.82], [1.07, 0.01, 13.96], [3.22, 0.87, 14.75], [2.12, 4.72, 14.88], [4.26, 5.58, 15.66], [2.92, 5.49, 15.8], [3.04, 1.63, 15.93], [0.24, 7.67, 16.37], [4.2, 2.08, 16.47], [1.85, 1.79, 16.55], [0.48, 3.87, 16.7], [2.16, 6.03, 16.8], [4.83, 7.64, 18.73], [3.15, 2.08, 18.82], [4.52, 4.15, 18.98], [1.54, 3.86, 19.05], [2.91, 6.0, 19.16], [0.37, 4.31, 19.59], [0.25, 0.46, 19.72], [1.6, 0.37, 19.86], [4.78, 1.22, 20.65], [0.55, 5.08, 20.78], [3.74, 5.93, 21.56], [5.09, 5.84, 21.7], [4.96, 1.99, 21.83], [2.43, 0.3, 22.27], [3.8, 2.44, 22.37], [0.82, 2.15, 22.45], [2.19, 4.23, 22.61], [0.51, 6.38, 22.7], [3.15, 0.33, 24.69], [4.85, 2.42, 24.69], [3.49, 4.5, 24.87], [1.12, 4.23, 24.99], [5.07, 6.39, 24.99], [2.31, 4.66, 25.49], [2.39, 0.85, 25.69], [1.05, 0.71, 25.84], [3.15, 1.64, 26.61], [2.18, 5.38, 26.71], [4.29, 6.32, 27.41], [2.98, 6.11, 27.61], [3.15, 2.27, 27.87], [0.35, 0.56, 28.26], [4.38, 2.65, 28.29], [2.02, 2.47, 28.61], [0.47, 4.55, 28.35], [2.21, 6.55, 28.67], [2.82, 6.44, 41.07], [0.15, 6.44, 41.07], [1.39, 0.65, 39.77], [4.06, 0.65, 39.77], [5.3, 6.44, 38.46], [2.63, 6.44, 38.46], [3.88, 0.65, 37.15], [1.21, 0.65, 37.15], [2.45, 6.44, 35.85], [5.12, 6.44, 35.85], [1.02, 0.65, 34.54], [3.69, 0.65, 34.54], [4.93, 6.44, 33.23], [2.26, 6.44, 33.23], [3.5, 0.65, 31.92], [0.84, 0.65, 31.92], [2.08, 6.44, 30.62], [4.74, 6.44, 30.62], [2.82, 2.58, 41.07], [0.15, 2.58, 41.07], [1.39, 4.51, 39.77], [4.06, 4.51, 39.77], [5.3, 2.58, 38.46], [2.63, 2.58, 38.46], [3.88, 4.51, 37.15], [1.21, 4.51, 37.15], [2.45, 2.58, 35.85], [5.12, 2.58, 35.85], [1.02, 4.51, 34.54], [3.69, 4.51, 34.54], [4.93, 2.58, 33.23], [2.26, 2.58, 33.23], [3.5, 4.51, 31.92], [0.84, 4.51, 31.92], [2.08, 2.58, 30.62], [4.74, 2.58, 30.62]], "relaxed_positions_A": [[4.66, 6.99, 6.93], [3.1, 1.36, 7.19], [4.44, 3.32, 7.38], [1.51, 3.15, 7.21], [2.91, 5.23, 7.44], [0.36, 3.57, 7.77], [0.14, 7.44, 7.9], [1.49, 7.33, 8.02], [4.73, 0.46, 8.9], [0.6, 4.43, 8.92], [3.78, 5.24, 9.76], [5.13, 5.14, 9.88], [4.94, 1.27, 10.05], [2.41, 7.31, 10.47], [3.79, 1.73, 10.61], [0.82, 1.46, 10.62], [2.19, 3.53, 10.81], [0.54, 5.65, 10.9], [3.18, 7.28, 12.83], [4.85, 1.72, 12.92], [3.49, 3.8, 13.07], [1.13, 3.5, 13.15], [5.09, 5.65, 13.25], [2.3, 3.96, 13.69], [2.42, 0.1, 13.82], [1.07, 0.01, 13.96], [3.22, 0.87, 14.75], [2.12, 4.72, 14.88], [4.26, 5.58, 15.66], [2.92, 5.49, 15.8], [3.04, 1.63, 15.93], [0.24, 7.67, 16.37], [4.2, 2.08, 16.47], [1.85, 1.79, 16.55], [0.48, 3.87, 16.7], [2.16, 6.03, 16.8], [4.83, 7.64, 18.73], [3.15, 2.08, 18.82], [4.52, 4.15, 18.98], [1.54, 3.86, 19.05], [2.91, 6.0, 19.16], [0.37, 4.31, 19.59], [0.25, 0.46, 19.72], [1.6, 0.37, 19.86], [4.78, 1.22, 20.65], [0.55, 5.08, 20.78], [3.74, 5.93, 21.56], [5.09, 5.84, 21.7], [4.96, 1.99, 21.83], [2.43, 0.3, 22.27], [3.8, 2.44, 22.37], [0.82, 2.15, 22.45], [2.19, 4.23, 22.61], [0.51, 6.38, 22.7], [3.13, 0.3, 24.66], [4.84, 2.42, 24.74], [3.49, 4.5, 24.84], [1.13, 4.21, 24.94], [5.08, 6.37, 25.04], [2.3, 4.65, 25.46], [2.39, 0.83, 25.67], [1.05, 0.71, 25.84], [3.18, 1.62, 26.57], [2.15, 5.37, 26.67], [4.28, 6.29, 27.4], [2.95, 6.14, 27.57], [3.11, 2.31, 27.81], [0.29, 0.6, 28.29], [4.32, 2.72, 28.26], [1.95, 2.49, 28.48], [0.47, 4.58, 28.43], [2.17, 6.64, 28.57], [2.82, 6.49, 41.06], [0.15, 6.49, 41.06], [1.39, 0.7, 39.75], [4.06, 0.7, 39.75], [5.3, 6.49, 38.44], [2.63, 6.49, 38.44], [3.87, 0.7, 37.13], [1.2, 0.7, 37.13], [2.44, 6.49, 35.83], [5.11, 6.49, 35.83], [1.03, 0.71, 34.5], [3.69, 0.7, 34.53], [4.95, 6.49, 33.26], [2.27, 6.49, 33.18], [3.49, 0.71, 31.91], [0.83, 0.71, 31.86], [2.18, 6.54, 30.55], [4.76, 6.5, 30.8], [2.82, 2.63, 41.06], [0.15, 2.63, 41.06], [1.39, 4.56, 39.75], [4.06, 4.56, 39.75], [5.3, 2.63, 38.44], [2.63, 2.63, 38.44], [3.87, 4.56, 37.13], [1.2, 4.56, 37.13], [2.44, 2.63, 35.83], [5.11, 2.63, 35.83], [1.03, 4.55, 34.5], [3.68, 4.55, 34.52], [4.94, 2.64, 33.19], [2.26, 2.63, 33.18], [3.48, 4.55, 31.88], [0.84, 4.56, 31.84], [2.08, 2.6, 30.53], [4.7, 2.61, 30.72]], "largest_force_eV_per_A": 0.064}, "run_times": ["structure search with the learned potential PET-MAD and D3 (108 atoms): 275 s on 16 vCPUs (AMD EPYC).", "r²SCAN+rVV10 potentials and edges of a bulk crystal in our DFT code (36 atoms): 8 s on 16 vCPUs (AMD EPYC).", "HSE06 band edges of a bulk crystal in our DFT code (36 atoms): 28 s on 60 vCPUs (AMD EPYC).", "r²SCAN+rVV10 relaxation of a slab in our DFT code, 3 runs (36 to 108 atoms): 44 to 979 s each on 16 vCPUs (AMD EPYC).", "r²SCAN+rVV10 single point of a slab in our DFT code (108 atoms): 197 s on 60 vCPUs (Intel Xeon).", "r²SCAN+rVV10 single point of a slab in our DFT code, 2 runs (36 to 72 atoms): 35 to 62 s each on 16 vCPUs (AMD EPYC)."]}